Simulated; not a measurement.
{"what": "Loss of a proton from Ge(IV) with 1 × chloride, at a net charge of −1", "ligand": {"name": "chloride", "as_a_neutral_molecule": "HCl", "SMILES_without_its_movable_protons,_and_with_its_donors_numbered": "[Cl-:1]"}, "about": "An equilibrium in water at 25 °C and infinite dilution, of the sort that decides what wet etches, cleans and polishes dissolve and keep in solution. A complex here has one central atom, and is given in its lowest form found, with whatever number of bound waters that has. Ions and ligands are crossed to fill series, so many of these species would really precipitate, polymerise or react further, or form too slowly to be seen, and none of that is considered.", "series": ["Loss of a proton from M(IV) with 1 × chloride, at a net charge of −1", "Loss of a proton from Ge(IV) with 1 × L, at a net charge of −1", "Loss of a proton from Ge(IV) with n × chloride, at a net charge of −1", "Loss of a proton from Ge(IV) with 1 × chloride, at a net charge of q"], "method": "The learned potential OrbMol-v2, with a cheap continuum and corrections from DFT, searched the number of bound waters, the donors, the protons' places, the shape and the conformation. The lowest forms were then relaxed in B3LYP-D4 by PySCF, in C-PCM water with SMD's radii, with def2-SVP on H to F, def2-TZVP on heavier atoms (less the main groups' f functions), and diffuse functions on N, chalcogens and halogens.", "no_result": "No stable form of Ge(IV) with 1 × chloride, at a net charge of −2, was found. As DFT relaxed it: in 6 attempts, a ligand came off the centre. That doesn't show that there is none.", "run_times": ["a search by a learned potential (OrbMol-v2, with a cheap continuum), with single points by B3LYP-D4 in C-PCM water in PySCF, 3 runs (3 to 12 atoms): 18 to 87 s each on 8 vCPUs (AMD EPYC).", "relaxation of the likeliest forms by B3LYP-D4 in C-PCM water, in PySCF, 2 runs (3 to 10 atoms): 17 to 161 s each on 4 vCPUs (AMD EPYC).", "a search by a learned potential (OrbMol-v2, with a cheap continuum), with single points and forces by B3LYP-D4 in C-PCM water in PySCF, 2 runs (12 to 13 atoms): 96 to 127 s each on 8 vCPUs (AMD EPYC).", "vibrations by B3LYP-D4 in C-PCM water, in PySCF, 2 runs (3 to 10 atoms): 5 to 185 s each on 4 vCPUs (AMD EPYC).", "def2-TZVPD single points in PySCF, in four functionals in SMD water, and in ωB97M-V also in C-PCM and a vacuum, 3 runs (3 to 10 atoms): 11 to 160 s each on 4 vCPUs (AMD EPYC).", "a search for forms with more bound waters by a learned potential (OrbMol-v2, with a cheap continuum), with single points by B3LYP-D4 in C-PCM water in PySCF (13 atoms): 21 s on 8 vCPUs (Intel Xeon).", "a search of outer waters by a learned potential (OrbMol-v2, with a cheap continuum) (46 atoms): 718 s on 32 vCPUs (AMD EPYC).", "relaxation with outer waters by B3LYP-D4 in C-PCM water, in PySCF (46 atoms): 310 s on 16 vCPUs (AMD EPYC).", "relaxation of the likeliest forms by B3LYP-D4 in C-PCM water, in PySCF (12 atoms): 179 s on 8 vCPUs (Intel Xeon)."]}